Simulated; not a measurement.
{"series": "Adsorption of compounds of Zr on hydroxylated monoclinic HfO₂(001), with 7.6 bridging OH per nm²", "what_changes": "the ligands", "about": "These values are gathered from the members' own records, and the series may have further members that aren't given here. A pair of members is compared in the methods that have both. The methods disagree on it if two put it in opposite orders, each by more than any stated margin, and it's otherwise too close to tell if one is within that margin. Signs are counted likewise. A percentage is null where the mean size is within the margin. Agreement between methods doesn't show that they're right.", "quantities": [{"quantity": "adsorption energy, in eV", "methods_and_checks": ["Plane-wave PAW DFT, with one adsorbate in a periodic slab's cell. A learned potential proposed the poses, r²SCAN+rVV10 relaxed the best, and the other functionals took its lowest structure, which they relaxed again on metals and left as it was elsewhere, so another form may be lower in them. Each value is for the lowest structure found in which the adsorbate stays whole, counted from the clean slab and the free adsorbate, and is negative for binding. A member that reacted in every start, or in effect in its lowest structure, is missing. Reactions weren't searched for and no barrier was calculated, so a member with no remark on a lower product may be only metastable too. Members can also differ in their cell, as each one's coverage shows, and unlike surfaces in their slab's thickness and in how fully they're ended."], "members": [{"member": "ZrCl4", "note": "0.9 per nm²; Zr bonded to the surface's O at 2.06 Å, hydrogen-bonded; its class is unchecked against measurements", "r²SCAN+rVV10": -2.86, "rev-vdW-DF2": -2.39, "RPBE-D3": -1.97, "HSE06-D3": -3.1, "ωB97M-V": -3.11}, {"member": "Zr(NMe2)4", "note": "0.9 per nm²; Zr bonded to the surface's O at 2.19 Å; the search also met a lower product of a reaction, at -3.03 eV in r²SCAN+rVV10; its class is unchecked against measurements", "r²SCAN+rVV10": -2.46, "rev-vdW-DF2": -1.8, "RPBE-D3": -1.7, "HSE06-D3": -2.54, "ωB97M-V": -2.76}, {"member": "ZrCp(NMe2)3", "note": "0.9 per nm²; Zr bonded to the surface's O at 2.21 Å, hydrogen-bonded; the search also met a lower product of a reaction, at -2.04 eV in r²SCAN+rVV10; its class is unchecked against measurements", "r²SCAN+rVV10": -1.46, "rev-vdW-DF2": -0.98, "RPBE-D3": -1.02, "HSE06-D3": -1.6, "ωB97M-V": -1.61}], "agreement": {"margin": 0.05, "all methods": {"on_each_member's_sign": {"agree": 3, "disagree": 0}, "on_each_pair's_order": {"agree": 3, "disagree": 0}}, "rev-vdW-DF2 against r²SCAN+rVV10": {"on_each_member's_sign": {"agree": 3, "disagree": 0}, "on_each_pair's_order": {"agree": 3, "disagree": 0}, "mean_difference": 0.537, "mean_absolute_difference_as_percent_of_the_mean_size": 23.7, "mean_absolute_difference_in_changes_between_members_as_percent_of_their_mean_size": 13.6}, "RPBE-D3 against r²SCAN+rVV10": {"on_each_member's_sign": {"agree": 3, "disagree": 0}, "on_each_pair's_order": {"agree": 3, "disagree": 0}, "mean_difference": 0.697, "mean_absolute_difference_as_percent_of_the_mean_size": 30.8, "mean_absolute_difference_in_changes_between_members_as_percent_of_their_mean_size": 32.1}, "HSE06-D3 against r²SCAN+rVV10": {"on_each_member's_sign": {"agree": 3, "disagree": 0}, "on_each_pair's_order": {"agree": 3, "disagree": 0}, "mean_difference": -0.153, "mean_absolute_difference_as_percent_of_the_mean_size": 6.8, "mean_absolute_difference_in_changes_between_members_as_percent_of_their_mean_size": 11.4}, "ωB97M-V against r²SCAN+rVV10": {"on_each_member's_sign": {"agree": 3, "disagree": 0}, "on_each_pair's_order": {"agree": 3, "disagree": 0}, "mean_difference": -0.233, "mean_absolute_difference_as_percent_of_the_mean_size": 10.3, "mean_absolute_difference_in_changes_between_members_as_percent_of_their_mean_size": 10.7}}}]}